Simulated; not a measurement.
{"series": "added HX (5.0 per nm², or 3/2 for each (1×1) cell of the unreconstructed face (a tetragonal cell, with twice the cubic one's area)), on a rearranged form of hydroxylated tetragonal SrTiO₃(001), SrO-ended, with OH that bridge two Sr and lattice OH", "what_changes": "the halogen X", "about": "These values are gathered from the members' own records, and the series may have further members that aren't given here. A pair of members is compared in the methods that have both. The methods disagree on it if two put it in opposite orders, each by more than any stated margin, and it's otherwise too close to tell if one is within that margin. Signs are counted likewise. A percentage is null where the mean size is within the margin. Agreement between methods doesn't show that they're right.", "quantities": [{"quantity": "the mean energy of HX(g) → HX(surface, split or whole), in eV", "methods_and_checks": ["r²SCAN+rVV10, on the lowest structures that a search on learned potentials and DFT's relaxations found. A mean or a change counts from the starting surface. RPBE, rev-vdW-DF2 and HSE06 are single points on the r²SCAN+rVV10 structures and lattice, and of those only rev-vdW-DF2 has dispersion. The cell keeps the untreated lattice, so a modified layer can be strained. Energies have no zero-point, thermal or spin–orbit terms, and none is a barrier. These values haven't been checked against measurements. The starting surface is a rearranged form, which a search with nothing added found below the surface as it was first made."], "members": [{"member": "F", "note": "Back bonds broken in the cell: 2 (2 of them to the starting surface's bridging OH, NHₓ or F). Added atoms that lie beneath a neighbour, other than H on N, O or a halogen: 0. Still whole: 0 of the 6 HF. New bonds among the surface's own atoms: 1 Sr–O. Formed, and still on the surface: 5 H₂O (5 bonded to an atom of the surface).", "r²SCAN+rVV10": -1.71, "RPBE": -1.23, "rev-vdW-DF2": -1.54, "HSE06": -1.45}, {"member": "Cl", "note": "Back bonds broken in the cell: 13 (6 of them to the starting surface's bridging OH, NHₓ or F). Added atoms that lie beneath a neighbour, other than H on N, O or a halogen: 1. Atoms other than H, N, O, S and halogens that lie over 1.2 Å from the starting places that they best match: 2 Sr (up to 3.5 Å; 2 lifted by over 1.5 Å, and at most 2.6). Still whole: 0 of the 6 HCl. New bonds among the surface's own atoms: 1 Ti–O and 2 Sr–O. These changes count from the rearranged start. Of the back bonds of the surface as it was first made it breaks fewer (11), so some may only undo that rearrangement. New bonds to the starting surface's terminal groups aren't counted, though those can take part. Formed, and still on the surface: 4 H₂O (4 bonded to an atom of the surface).", "r²SCAN+rVV10": -1.78, "RPBE": -1.35, "rev-vdW-DF2": -1.62, "HSE06": -1.6}], "agreement": {"margin": 0.03, "all methods": {"on_each_member's_sign": {"agree": 2, "disagree": 0}, "on_each_pair's_order": {"agree": 1, "disagree": 0}}, "RPBE against r²SCAN+rVV10": {"on_each_member's_sign": {"agree": 2, "disagree": 0}, "on_each_pair's_order": {"agree": 1, "disagree": 0}, "mean_difference": 0.455, "mean_absolute_difference_as_percent_of_the_mean_size": 26.1, "mean_absolute_difference_in_changes_between_members_as_percent_of_their_mean_size": 71.4}, "rev-vdW-DF2 against r²SCAN+rVV10": {"on_each_member's_sign": {"agree": 2, "disagree": 0}, "on_each_pair's_order": {"agree": 1, "disagree": 0}, "mean_difference": 0.165, "mean_absolute_difference_as_percent_of_the_mean_size": 9.5, "mean_absolute_difference_in_changes_between_members_as_percent_of_their_mean_size": 14.3}, "HSE06 against r²SCAN+rVV10": {"on_each_member's_sign": {"agree": 2, "disagree": 0}, "on_each_pair's_order": {"agree": 1, "disagree": 0}, "mean_difference": 0.22, "mean_absolute_difference_as_percent_of_the_mean_size": 12.6, "mean_absolute_difference_in_changes_between_members_as_percent_of_their_mean_size": 114.3}}}, {"quantity": "the rise of the vacuum level over the slab's inside, in eV", "methods_and_checks": ["r²SCAN+rVV10, on the lowest structures that a search on learned potentials and DFT's relaxations found. A mean or a change counts from the starting surface. RPBE, rev-vdW-DF2 and HSE06 are single points on the r²SCAN+rVV10 structures and lattice, and of those only rev-vdW-DF2 has dispersion. The cell keeps the untreated lattice, so a modified layer can be strained. Energies have no zero-point, thermal or spin–orbit terms, and none is a barrier. These values haven't been checked against measurements. The starting surface is a rearranged form, which a search with nothing added found below the surface as it was first made. A rebuilt layer's shift of levels depends on the structure that its search ended in, which all the methods share. In 76 such layers a second search moved it by a mean 22% (0.24 eV) in r²SCAN+rVV10, and by up to 2 eV, with a change of sign. It moved 78 plain overlayers' shifts by a mean 4%, and seven of those by 0.05 to 0.5 eV."], "members": [{"member": "F", "r²SCAN+rVV10": 0.86, "RPBE": 0.83, "rev-vdW-DF2": 0.82, "HSE06": 0.88}, {"member": "Cl", "r²SCAN+rVV10": 1.51, "RPBE": 1.48, "rev-vdW-DF2": 1.46, "HSE06": 1.51}], "agreement": {"margin": 0.03, "all methods": {"on_each_member's_sign": {"agree": 2, "disagree": 0}, "on_each_pair's_order": {"agree": 1, "disagree": 0}}, "RPBE against r²SCAN+rVV10": {"on_each_member's_sign": {"agree": 2, "disagree": 0}, "on_each_pair's_order": {"agree": 1, "disagree": 0}, "mean_difference": -0.03, "mean_absolute_difference_as_percent_of_the_mean_size": 2.5, "mean_absolute_difference_in_changes_between_members_as_percent_of_their_mean_size": 0.0}, "rev-vdW-DF2 against r²SCAN+rVV10": {"on_each_member's_sign": {"agree": 2, "disagree": 0}, "on_each_pair's_order": {"agree": 1, "disagree": 0}, "mean_difference": -0.045, "mean_absolute_difference_as_percent_of_the_mean_size": 3.8, "mean_absolute_difference_in_changes_between_members_as_percent_of_their_mean_size": 1.5}, "HSE06 against r²SCAN+rVV10": {"on_each_member's_sign": {"agree": 2, "disagree": 0}, "on_each_pair's_order": {"agree": 1, "disagree": 0}, "mean_difference": 0.01, "mean_absolute_difference_as_percent_of_the_mean_size": 0.8, "mean_absolute_difference_in_changes_between_members_as_percent_of_their_mean_size": 3.1}}}, {"quantity": "the energy to take off SrX₂(g), in eV", "methods_and_checks": ["r²SCAN+rVV10. Each value is one local removal from the lowest structure that a search found, with ligands from within 5 Å. What stays behind was only relaxed, so a value is an upper bound, and can jump by several eV between members with the atom that was within reach and how well its hole heals. All the methods share those structures, so their agreement doesn't make such a jump a trend in etching. None has been checked against a measurement. RPBE, rev-vdW-DF2 and HSE06 are single points on the r²SCAN+rVV10 structures and lattice, and of those only rev-vdW-DF2 has dispersion. The cell keeps the untreated lattice, so a modified layer can be strained. Energies have no zero-point, thermal or spin–orbit terms, and none is a barrier."], "members": [{"member": "F", "note": "Bonds cut: 3 Sr–F and 5 Sr–O. It had 2 of its 2 ligands already.", "r²SCAN+rVV10": 4.83, "RPBE": 2.48, "rev-vdW-DF2": 4.15, "HSE06": 3.61}, {"member": "Cl", "note": "Bonds cut: 2 Sr–O and 3 Sr–Cl. It had 2 of its 2 ligands already.", "r²SCAN+rVV10": 4.27, "RPBE": 2.54, "rev-vdW-DF2": 3.95, "HSE06": 3.35}], "agreement": {"margin": 0.03, "all methods": {"on_each_member's_sign": {"agree": 2, "disagree": 0}, "on_each_pair's_order": {"agree": 0, "disagree": 1}}, "RPBE against r²SCAN+rVV10": {"on_each_member's_sign": {"agree": 2, "disagree": 0}, "on_each_pair's_order": {"agree": 0, "disagree": 1}, "mean_difference": -2.04, "mean_absolute_difference_as_percent_of_the_mean_size": 44.8, "mean_absolute_difference_in_changes_between_members_as_percent_of_their_mean_size": 110.7}, "rev-vdW-DF2 against r²SCAN+rVV10": {"on_each_member's_sign": {"agree": 2, "disagree": 0}, "on_each_pair's_order": {"agree": 1, "disagree": 0}, "mean_difference": -0.5, "mean_absolute_difference_as_percent_of_the_mean_size": 11.0, "mean_absolute_difference_in_changes_between_members_as_percent_of_their_mean_size": 64.3}, "HSE06 against r²SCAN+rVV10": {"on_each_member's_sign": {"agree": 2, "disagree": 0}, "on_each_pair's_order": {"agree": 1, "disagree": 0}, "mean_difference": -1.07, "mean_absolute_difference_as_percent_of_the_mean_size": 23.5, "mean_absolute_difference_in_changes_between_members_as_percent_of_their_mean_size": 53.6}}}, {"quantity": "the energy to take off H₂O(g), in eV", "methods_and_checks": ["r²SCAN+rVV10. Each value is one local removal from the lowest structure that a search found, with ligands from within 5 Å. What stays behind was only relaxed, so a value is an upper bound, and can jump by several eV between members with the atom that was within reach and how well its hole heals. All the methods share those structures, so their agreement doesn't make such a jump a trend in etching. None has been checked against a measurement. RPBE, rev-vdW-DF2 and HSE06 are single points on the r²SCAN+rVV10 structures and lattice, and of those only rev-vdW-DF2 has dispersion. The cell keeps the untreated lattice, so a modified layer can be strained. Energies have no zero-point, thermal or spin–orbit terms, and none is a barrier."], "members": [{"member": "F", "note": "Bonds cut: 2 Sr–O. It had 2 of its 2 ligands already.", "r²SCAN+rVV10": 0.85, "RPBE": 0.36, "rev-vdW-DF2": 0.73, "HSE06": 0.58}, {"member": "Cl", "note": "Bonds cut: 1 Sr–O. It had 2 of its 2 ligands already.", "r²SCAN+rVV10": 0.8, "RPBE": 0.49, "rev-vdW-DF2": 0.73, "HSE06": 0.64}], "agreement": {"margin": 0.03, "all methods": {"on_each_member's_sign": {"agree": 2, "disagree": 0}, "on_each_pair's_order": {"agree": 0, "disagree": 1}}, "RPBE against r²SCAN+rVV10": {"on_each_member's_sign": {"agree": 2, "disagree": 0}, "on_each_pair's_order": {"agree": 0, "disagree": 1}, "mean_difference": -0.4, "mean_absolute_difference_as_percent_of_the_mean_size": 48.5, "mean_absolute_difference_in_changes_between_members_as_percent_of_their_mean_size": 360.0}, "rev-vdW-DF2 against r²SCAN+rVV10": {"on_each_member's_sign": {"agree": 2, "disagree": 0}, "on_each_pair's_order": {"agree": 0, "disagree": 0, "too_close_to_tell": 1}, "mean_difference": -0.095, "mean_absolute_difference_as_percent_of_the_mean_size": 11.5, "mean_absolute_difference_in_changes_between_members_as_percent_of_their_mean_size": 100.0}, "HSE06 against r²SCAN+rVV10": {"on_each_member's_sign": {"agree": 2, "disagree": 0}, "on_each_pair's_order": {"agree": 0, "disagree": 1}, "mean_difference": -0.215, "mean_absolute_difference_as_percent_of_the_mean_size": 26.1, "mean_absolute_difference_in_changes_between_members_as_percent_of_their_mean_size": 220.0}}}]}